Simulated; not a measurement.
{"series": "Sb at the Σ5 (310)[001] symmetric tilt boundary of fcc metals", "what_changes": "the host", "about": "These values are gathered from the members' own records, and the series may have further members that aren't given here. A pair of members is compared in the methods that have both. The methods disagree on it if two put it in opposite orders, each by more than any stated margin, and it's otherwise too close to tell if one is within that margin. Signs are counted likewise. A percentage is null where the mean size is within the margin. Agreement between methods doesn't show that they're right.", "quantities": [{"quantity": "segregation energy, in eV: the guest's lowest form at the boundary less its lowest in the bulk, so negative where it's bound", "methods_and_checks": [{"for": ["Co", "Ni"], "about": "In our tests on 14 cases in metals, twice the area moved the lowest segregation energy by 0.04 eV on average (6% of the mean size, and at most 0.20 eV), and the change in the work of separation by 0.05 eV on average (5% of the mean size, and at most 0.39 eV). Harder searches on other potentials found a form over 0.05 eV lower, in the bulk or at the boundary, in none of 40 random cases, and on the faces in 1 of 40. This sort missed its lab check, of segregation energies in metals. Differences between guests' enthalpies in one metal were off by 0.43 eV, or 139% of their measured size. The median of three of our higher-energy boundaries stood for a polycrystal. Ours is the lowest site's energy at 0 K, while a measurement is made hot, and averages over many sites."}, {"for": ["Cu"], "about": "r²SCAN relaxations, from a learned potential's search, with the other methods as single points on those structures, scaled to their own lattices. They're at 0 K, with one guest in a small periodic cell. In our tests on 14 cases in metals, twice the area moved the lowest segregation energy by 0.04 eV on average (6% of the mean size, and at most 0.20 eV), and the change in the work of separation by 0.05 eV on average (5% of the mean size, and at most 0.39 eV). Harder searches on other potentials found a form over 0.05 eV lower, in the bulk or at the boundary, in none of 40 random cases, and on the faces in 1 of 40. This sort missed its lab check, of segregation energies in metals. Differences between guests' enthalpies in one metal were off by 0.43 eV, or 139% of their measured size. The median of three of our higher-energy boundaries stood for a polycrystal. Ours is the lowest site's energy at 0 K, while a measurement is made hot, and averages over many sites."}], "members": [{"member": "Co"}, {"member": "Ni"}, {"member": "Cu", "r²SCAN": -1.0, "PBEsol": -1.03, "RPBE": -0.83}]}, {"quantity": "change in the ideal work of separation, in eV for each guest, when the boundary is parted into two free faces, with the guest in its lowest form on or just under either face", "methods_and_checks": [{"for": ["Co", "Ni"], "about": "In our tests on 14 cases in metals, twice the area moved the lowest segregation energy by 0.04 eV on average (6% of the mean size, and at most 0.20 eV), and the change in the work of separation by 0.05 eV on average (5% of the mean size, and at most 0.39 eV). Harder searches on other potentials found a form over 0.05 eV lower, in the bulk or at the boundary, in none of 40 random cases, and on the faces in 1 of 40. This sort passed its lab check, of the sign of a guest's effect on cohesion in metals. Most of those measurements are loose, and the size of the change is unchecked."}, {"for": ["Cu"], "about": "r²SCAN relaxations, from a learned potential's search, with the other methods as single points on those structures, scaled to their own lattices. They're at 0 K, with one guest in a small periodic cell. In our tests on 14 cases in metals, twice the area moved the lowest segregation energy by 0.04 eV on average (6% of the mean size, and at most 0.20 eV), and the change in the work of separation by 0.05 eV on average (5% of the mean size, and at most 0.39 eV). Harder searches on other potentials found a form over 0.05 eV lower, in the bulk or at the boundary, in none of 40 random cases, and on the faces in 1 of 40. This sort passed its lab check, of the sign of a guest's effect on cohesion in metals. Most of those measurements are loose, and the size of the change is unchecked."}], "members": [{"member": "Co"}, {"member": "Ni"}, {"member": "Cu", "r²SCAN": -1.36, "PBEsol": -1.14, "RPBE": -1.03}]}]}